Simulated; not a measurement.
{"material": "Fm-3m Cu(100) on I4/m Ba₂CaWO₆(001)", "family": "metals on semiconductors and insulators", "design": {"substrate": "Ba2CaWO6", "film": "Cu", "fit": 1}, "method": "One abrupt interface between two stoichiometric slabs in vacuum, at 0 K, with the film strained to the substrate. Indices are on the axes of each space group's standard setting. Each crystal was relaxed beforehand in r²SCAN+rVV10 in VASP. The learned potential PET-MAD ranked its faces and endings, and with D3 chose the arrangement, and but for magnetic metals and some other magnets set the film's thinning and inner displacements and each slab's far face, which DFT holds as they are. r²SCAN+rVV10 in our DFT code (PAW, 480 eV, dipole correction) relaxed up to 6 Å on each side of the interface, and the same atoms of each slab alone, for up to three pairs of endings. The values are those of the pair with the highest work of separation less the cost of its two cuts, which is the potential's less what the bare slabs gain in DFT. Band edges are those of the unstrained bulk crystals in HSE06, plus any spin–orbit shift from r²SCAN in VASP, lined up by the atoms' potentials in each slab's middle, and followed to the interface along any field there.", "check_against_measurements": {"summary": "The barriers were compared with published measurements on 249 pairs, whatever face was measured and with a pair's two barriers related by its measured gap, and were 0.45 eV off for electrons and 0.53 for holes (root mean square), with the largest misses on wide gaps. Their differences between two substrates under one metal beat predicting none, though for electrons only narrowly without the gaps of over 5 eV, but those between two metals on one substrate didn't: they were 0.44 eV off against 0.38, though 70% of those measured at 0.2 eV or more had the right sign. The works were compared with those of 62 pairs, mostly from liquid drops on ceramics or glass and then raised by 28% (the median by which the solid metals' calculated surface energies exceed their liquids' measured surface tensions), and were 0.76 J/m² too high on average, most of all on nitrides, SiC and diamond, and their differences were worse than predicting none (1.04 against 0.54 J/m²). The dipole is unchecked. Where two metals' barriers were calculated to differ by 0.65 eV or more, the measured difference was typically a third of that, so a ranking of metals is the calculation's, and may not hold in real contacts. The 25 electron barriers that were calculated at 0.6 eV or less, with 1.5 eV or more for holes, were 0.5 eV too low on average. About a fifth of the library was added after this comparison: most of its magnets, ordered alloys and semimetals, every crystal of over 24 atoms, and those with Pr, Nd or a noble gas. Eleven electron barriers with those metals, seven of them Cr's, were then 0.77 eV off, or 0.43 without Cr on BN, which was 2.2 eV too low. Three more were stopped unfinished.", "properties": {"electron barrier": {"bar": "missed, with an error in a change of substrate of 0.63 eV, against a bar of 0.40 and 1.31 for predicting no change", "least_change_taken_as_resolved": "0.65 eV"}, "hole barrier": {"bar": "missed, with an error in a change of substrate of 0.80 eV, against a bar of 0.40 and 1.71 for predicting no change", "least_change_taken_as_resolved": "0.8 eV"}}, "failed": {"a barrier's change between two metals on one substrate": "an error of 0.44 eV, against a bar of 0.40 and 0.38 for predicting no change", "work of separation": "an error in a change of 1.04 J/m², against a bar of 0.45 and 0.54 for predicting no change"}}, "warnings": ["Nothing tests how far the two crystals would react in time, or whether this interface could be grown. Other faces, endings or oxygen contents can give very different values."], "caution": "Some of these results are doubtful; see the notes after them.", "substrate": {"formula": "Ba2CaWO6", "space_group": "I4/m", "lattice_lengths_A": [5.925, 5.925, 8.382], "face": "(001)", "cells_in_the_ending": 1, "outer_planes_before_relaxing": "CaWO₄, Ba₂O at 2.0 Å, O at 2.3 Å", "on_the_relaxed_bare_face": "each element's outermost atom lies at a depth of 0.0 Å for Ca, 0.2 Å for O, 0.4 Å for W and 2.2 Å for Ba", "hse06_gap_eV": 4.25, "r2scan_rvv10_gap_without_spin_orbit_coupling_eV": 3.27, "spin_orbit_coupling_included": true, "bare_ionisation_energy_eV": 6.34, "bare_electron_affinity_eV": 2.09}, "film": {"formula": "Cu", "space_group": "Fm-3m", "lattice_lengths_A": [3.569, 3.569, 3.569], "face": "(100)", "cells_in_the_ending": 1, "outer_planes_before_relaxing": "Cu, Cu at 1.8 Å", "note": "The lattice lengths are the unstrained crystal's, and the bare levels the strained film's.", "bare_work_function_eV": 4.53}, "fit": "5 cells of Cu(100) on 1 of Ba₂CaWO₆(001), with [031] along [100], in 35.1 Å² and 85 atoms; the film is strained by +5.0% and +5.0% in the plane and −7.9% along its normal", "values": {"electron_barrier_eV": 0.51, "hole_barrier_eV": 3.73, "work_of_separation_J_per_m2": 1.14, "shortest_distance_across_A": 2.05, "interface_dipole_eV": 1.93}, "standard_errors": {}, "definitions": {"electron_barrier_eV": "The substrate's conduction edge less the Fermi level.", "hole_barrier_eV": "The Fermi level less the substrate's valence edge.", "work_of_separation_J_per_m2": "The energy to part the interface into two relaxed slabs, with the film still strained.", "shortest_distance_across_A": "The shortest distance between an atom of the substrate and one of the film.", "interface_dipole_eV": "How far joining raises the film's levels against the substrate's, from where a common vacuum level puts them."}, "search": ["the learned potential PET-MAD, with D3's dispersion, relaxed 32 placings of 2 pairs of endings, and has a work of separation of 1.35 J/m² for this one", "Ba₂CaWO₆ ends, before relaxing and in one cell of its face, in CaWO₄, Ba₂O at 2.0 Å, O at 2.3 Å"], "other_endings": ["in the same DFT with Ba₂CaWO₆ ending in Ba₂O, O at 0.3 Å, CaWO₄ at 2.3 Å, which ranks 0.13 J/m² behind: electron barrier 0.52 eV, hole barrier 3.72 eV, dipole +2.99 eV and work of separation 1.01 J/m², with a bare ionisation energy of 5.27 eV for Ba₂CaWO₆ and Cu–O nearest across (its joined cell's furthest atom, of Cu, moved 1.27 Å; less sure, for a rearranged joined cell)"], "bonding": "shortest distance across 2.05 Å (Cu–O, the film's atom first); contacts within 1.17 times their covalent radii and 0.7 Å of both atoms' shortest: Cu–O 11.4 per nm² at 2.05 Å, Cu–Ca 2.8 per nm² at 2.59 Å", "structure": {"cell_A": [[5.925, 0.0, 0.0], [0.0, 5.925, 0.0], [0.0, 0.0, 44.8]], "symbols": "O Ba Ba O Ca W O O O O O Ba Ba O Ca W O O O O O Ba Ba O Ca W O O O O O Ba Ba O Ca W O O O O O Ba Ba O Ca W O O O O Cu Cu Cu Cu Cu Cu Cu Cu Cu Cu Cu Cu Cu Cu Cu Cu Cu Cu Cu Cu Cu Cu Cu Cu Cu Cu Cu Cu Cu Cu Cu Cu Cu Cu Cu", "substrate_atoms": 50, "positions_from_the_learned_potential_A": [[0.26, 5.59, 6.96], [2.76, 5.88, 7.26], [5.88, 3.11, 7.25], [2.94, 3.07, 7.31], [5.88, 0.01, 9.18], [2.94, 2.95, 9.22], [4.49, 4.11, 9.29], [1.4, 1.8, 9.18], [1.78, 4.49, 9.34], [4.09, 1.41, 9.16], [2.96, 2.87, 11.15], [0.01, 2.97, 11.37], [2.97, 0.01, 11.38], [5.92, 0.01, 11.51], [2.96, 2.96, 13.43], [0.0, 0.0, 13.43], [1.4, 1.32, 13.43], [4.53, 4.61, 13.43], [4.61, 1.4, 13.43], [1.32, 4.53, 13.43], [0.0, 0.0, 15.36], [2.96, 0.0, 15.53], [0.0, 2.96, 15.53], [2.96, 2.96, 15.7], [0.0, 0.0, 17.62], [2.96, 2.96, 17.62], [4.36, 4.28, 17.62], [1.57, 1.64, 17.62], [1.64, 4.36, 17.62], [4.28, 1.57, 17.62], [2.96, 2.96, 19.55], [0.0, 2.96, 19.72], [2.96, 0.0, 19.72], [0.0, 0.0, 19.89], [2.96, 2.96, 21.78], [5.92, 0.0, 21.8], [1.42, 1.29, 21.84], [4.51, 4.63, 21.83], [4.63, 1.42, 21.83], [1.29, 4.51, 21.84], [5.92, 5.92, 23.75], [2.97, 0.0, 23.86], [5.92, 2.96, 23.86], [2.96, 2.96, 24.08], [5.92, 5.92, 26.0], [2.96, 2.96, 25.96], [4.58, 4.0, 26.0], [1.34, 1.92, 26.0], [1.92, 4.58, 26.0], [4.0, 1.34, 26.0], [4.74, 3.56, 37.84], [4.15, 5.33, 36.26], [4.74, 3.55, 34.6], [4.15, 5.33, 32.99], [4.72, 3.59, 31.39], [4.0, 5.28, 29.75], [4.74, 3.69, 28.01], [5.92, 0.0, 37.84], [5.33, 1.78, 36.26], [0.0, 0.0, 34.6], [5.33, 1.78, 32.99], [0.0, 0.0, 31.3], [5.28, 1.93, 29.75], [0.0, 0.0, 28.63], [2.37, 4.74, 37.84], [1.78, 0.59, 36.26], [2.37, 4.74, 34.6], [1.78, 0.59, 32.99], [2.33, 4.72, 31.39], [1.93, 0.64, 29.74], [2.23, 4.74, 28.01], [3.55, 1.19, 37.84], [2.96, 2.96, 36.26], [3.56, 1.18, 34.6], [2.96, 2.96, 32.99], [3.59, 1.21, 31.39], [2.96, 2.96, 29.64], [3.7, 1.18, 28.01], [1.18, 2.37, 37.84], [0.59, 4.15, 36.26], [1.19, 2.37, 34.6], [0.59, 4.15, 32.99], [1.21, 2.33, 31.39], [0.64, 4.0, 29.75], [1.17, 2.23, 28.01]], "relaxed_positions_A": [[0.26, 5.59, 6.96], [2.76, 5.88, 7.26], [5.88, 3.11, 7.25], [2.94, 3.07, 7.31], [5.88, 0.01, 9.18], [2.94, 2.95, 9.22], [4.49, 4.11, 9.29], [1.4, 1.8, 9.18], [1.78, 4.49, 9.34], [4.09, 1.41, 9.16], [2.96, 2.87, 11.15], [0.01, 2.97, 11.37], [2.97, 0.01, 11.38], [5.92, 0.01, 11.51], [2.96, 2.96, 13.43], [0.0, 0.0, 13.43], [1.4, 1.32, 13.43], [4.53, 4.61, 13.43], [4.61, 1.4, 13.43], [1.32, 4.53, 13.43], [0.0, 0.0, 15.36], [2.96, 0.0, 15.53], [0.0, 2.96, 15.53], [2.96, 2.96, 15.7], [0.0, 0.0, 17.62], [2.96, 2.96, 17.62], [4.36, 4.28, 17.62], [1.57, 1.64, 17.62], [1.64, 4.36, 17.62], [4.28, 1.57, 17.62], [2.96, 2.96, 19.55], [0.0, 2.96, 19.72], [2.96, 0.0, 19.72], [0.0, 0.0, 19.89], [2.96, 2.96, 21.8], [5.92, 0.0, 21.82], [1.45, 1.26, 21.81], [4.47, 4.67, 21.81], [4.67, 1.45, 21.81], [1.26, 4.47, 21.81], [5.92, 5.93, 23.75], [2.96, 0.0, 23.9], [5.92, 2.96, 23.9], [2.96, 2.96, 24.06], [5.92, 5.92, 26.02], [2.96, 2.96, 25.96], [4.58, 4.0, 25.99], [1.34, 1.93, 25.99], [1.93, 4.58, 25.99], [4.0, 1.34, 25.99], [4.74, 3.55, 37.86], [4.14, 5.33, 36.28], [4.74, 3.55, 34.62], [4.15, 5.33, 33.01], [4.72, 3.59, 31.4], [4.0, 5.29, 29.75], [4.75, 3.7, 28.0], [5.92, -0.0, 37.86], [5.33, 1.78, 36.28], [-0.0, -0.0, 34.62], [5.33, 1.78, 33.01], [-0.0, 0.0, 31.32], [5.29, 1.92, 29.75], [-0.0, 0.0, 28.62], [2.37, 4.74, 37.86], [1.77, 0.59, 36.28], [2.37, 4.74, 34.62], [1.78, 0.59, 33.01], [2.34, 4.72, 31.4], [1.92, 0.63, 29.75], [2.23, 4.75, 28.0], [3.55, 1.18, 37.86], [2.96, 2.96, 36.28], [3.55, 1.18, 34.62], [2.96, 2.96, 33.01], [3.59, 1.21, 31.4], [2.96, 2.96, 29.63], [3.69, 1.18, 28.0], [1.18, 2.37, 37.86], [0.59, 4.15, 36.28], [1.18, 2.37, 34.62], [0.59, 4.15, 33.01], [1.21, 2.34, 31.4], [0.63, 4.01, 29.75], [1.18, 2.23, 28.0]], "largest_force_eV_per_A": 0.02}, "notes_on_the_results": {"known_limit": "Against measurements of liquid metals on crystals with a gap, this method's works of separation did worse than predicting no change. They are those of ideal, clean faces, and can be many times the measured ones, above all on diamond, SiC and nitrides. Our DFT code often warns that a k-mesh, which is shifted off Γ, lacks the crystal's symmetry. For 107 bulk crystals with that warning, the HSE06 gaps were within 0.1 eV of VASP's. Its effect on the slabs is untested. "}, "run_times": ["structure search with the learned potential PET-MAD and D3 (85 atoms): 313 s on 16 vCPUs (AMD EPYC).", "r²SCAN+rVV10 potentials and edges of a bulk crystal in our DFT code (10 atoms): 16 s on 16 vCPUs (Intel Xeon).", "HSE06 band edges of a bulk crystal in our DFT code (10 atoms): 11 s on 16 vCPUs (AMD EPYC).", "r²SCAN+rVV10 relaxation of a slab in our DFT code, 5 runs (35 to 85 atoms): 57 to 646 s each on 16 vCPUs (AMD EPYC, Intel Xeon).", "r²SCAN+rVV10 single point of a slab in our DFT code, 5 runs (35 to 85 atoms): 51 to 338 s each on 16 vCPUs (AMD EPYC, Intel Xeon)."]}